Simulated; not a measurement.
{"formula": "ThPd5Cu2", "space_group": "I4/mmm", "property": "Bader charges", "method": {"name": "r²SCAN, with Bader's analysis of the density", "program": "our DFT code", "known_error": "In our tests on over 100 crystals, our DFT code's and VASP's mean charges of an element differed by 0.01 e in the median, and by about 0.3 e at most, in perchlorates, where our DFT code's match a calculation with all the electrons."}, "notes": ["Sites are numbered by element in the order of the structure's list, and are given only where an element's atoms differ by 0.05 e or more.", "A Bader charge is not an oxidation state: in a salt it's usually smaller, and in an alloy it also counts how the atoms share the space.", "Our own script averages the atoms' charges, and gives any maximum of the density on a bond between two like atoms of a non-metal or metalloid to those atoms.", "Electrons between the atoms, as in an electride, count as an atom's unless the density has a maximum there.", "The values leave out spin–orbit coupling."], "structure": {"cell": {"a": 4.215, "c": 14.208}, "sites": [["Th", "2a", 0, 0, 0], ["Pd", "2b", 0, 0, 0.5], ["Pd", "8g", 0, 0.5, 0.1421], ["Cu", "4e", 0, 0, 0.2515]], "relaxed_in": "r²SCAN", "starting_structure": "a guess, made by putting other elements into another crystal's structure, and relaxing or resizing it with learned potentials"}, "values": {"mean_charges_e": {"Th": 1.81, "Pd": -0.44, "Cu": 0.2}, "charges_of_unlike_sites_e": {"Pd1": -0.5, "Pd2": -0.43}, "mean_basin_volumes_Å3": {"Th": 18.6, "Pd": 17.0, "Cu": 11.4}}, "ground_state": {"method": "r²SCAN", "program": "our DFT code", "energy_above_hull_meV_per_atom": 0, "magnetic_order": "none"}, "run_times": {"this_property": ["Our DFT code, r²SCAN single point with Bader charges (8 atoms, 800 k-points): 41 s on 4 vCPUs (Intel Xeon)."]}}